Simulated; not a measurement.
{"material": "I-42d ZnGeAs₂(110) on P-4m2 InGaSb₂(100) [zincblende (110)]", "family": "junctions of semiconductors and insulators", "design": {"substrate": "InGaSb2", "film": "ZnGeAs2", "fit": 1}, "method": "One abrupt interface between two stoichiometric slabs in vacuum, at 0 K, with the film strained to the substrate. Indices are on the axes of each space group's standard setting. Each crystal was relaxed beforehand in r²SCAN+rVV10 in VASP. The learned potential PET-MAD ranked its faces and endings, and with D3 chose the arrangement, and but for magnetic metals and some other magnets set the film's thinning and inner displacements and each slab's far face, which DFT holds as they are. r²SCAN+rVV10 in our DFT code (PAW, 480 eV, dipole correction) relaxed up to 6 Å on each side of the interface, and the same atoms of each slab alone, for up to three pairs of endings. The values are those of the pair with the highest work of separation less the cost of its two cuts, which is the potential's less what the bare slabs gain in DFT. Band edges are those of the unstrained bulk crystals in HSE06, plus any spin–orbit shift from r²SCAN in VASP, lined up by the atoms' potentials in each slab's middle, and followed to the interface along any field there.", "check_against_measurements": {"summary": "The valence offsets were compared with published measurements on 103 pairs, whatever face was measured, and the conduction offsets on 40, many of them derived from measured gaps. They were 0.91 and 0.93 eV off (root mean square). Half of the valence offsets were within 0.38 eV, but 19 missed by over 1 eV, and the worst by 3.9 eV. Sorted afterwards, those with a face that is said to be made neutral by a partly filled plane, or with a warning of a field, did no better than predicting no change, and those with a gap of over 6 eV were about 1.2 eV off. The work and the dipole are unchecked. About a fifth of the library was added after this comparison: most of its magnets, ordered alloys and semimetals, every crystal of over 24 atoms, and those with Pr, Nd or a noble gas.", "properties": {"valence offset": {"bar": "missed, with a mean error in a change of 0.92 eV, against a bar of 0.35 and 1.76 for predicting no change", "least_change_taken_as_resolved": "0.95 eV"}, "conduction offset": {"bar": "missed, with a mean error in a change of 0.70 eV, against a bar of 0.35 and 1.42 for predicting no change", "least_change_taken_as_resolved": "0.95 eV"}}}, "known_limit": "Our DFT code often warns that a k-mesh, which is shifted off Γ, lacks the crystal's symmetry. For 107 bulk crystals with that warning, the HSE06 gaps were within 0.1 eV of VASP's. Its effect on the slabs is untested.", "warnings": ["Under this face, InGaSb₂'s ordered cell has planes with unlike shares of In and Ga, where a random alloy's are alike. So its bare levels and the values belong to this ordering and ending, and needn't be the alloy's.", "InGaSb₂ is a small ordered cell, which stands for a crystal whose mixed atoms are usually disordered. Its gap and band edges may differ from a random one's by a few tenths of an eV.", "Nothing tests how far the two crystals would react in time, or whether this interface could be grown. Other faces, endings or oxygen contents can give very different values."], "caution": "Some of these results are doubtful; see the notes after them.", "substrate": {"formula": "InGaSb2", "space_group": "P-4m2", "lattice_lengths_A": [4.445, 4.445, 6.388], "face": "(100)", "cells_in_the_ending": 1, "outer_planes_before_relaxing": "GaSb, InSb at 2.2 Å", "on_the_relaxed_bare_face": "each element's outermost atom lies at a depth of 0.0 Å for Sb, 0.9 Å for Ga and 2.4 Å for In", "hse06_gap_eV": 0.11, "r2scan_rvv10_gap_without_spin_orbit_coupling_eV": 0.06, "spin_orbit_coupling_included": true, "bare_ionisation_energy_eV": 4.59, "bare_electron_affinity_eV": 4.47}, "film": {"formula": "ZnGeAs2", "space_group": "I-42d", "lattice_lengths_A": [5.655, 5.655, 11.166], "face": "(110)", "cells_in_the_ending": 1, "outer_planes_before_relaxing": "ZnGeAs₂, ZnGeAs₂ at 2.0 Å", "on_the_relaxed_bare_face": "each element's outermost atom lies at a depth of 0.0 Å for As, 0.8 Å for Ge and 0.8 Å for Zn", "note": "The lattice lengths are the unstrained crystal's, and the bare levels the strained film's.", "hse06_gap_eV": 1.02, "r2scan_rvv10_gap_without_spin_orbit_coupling_eV": 0.65, "spin_orbit_coupling_included": true, "bare_ionisation_energy_eV": 5.08, "bare_electron_affinity_eV": 4.06}, "fit": "2 cells of ZnGeAs₂(110) on 3 of InGaSb₂(100), with [1-10] along [011], in 85.2 Å² and 156 atoms; the film is strained by −1.5% and −3.2% in the plane and +1.5% along its normal", "values": {"valence_offset_eV": -0.18, "conduction_offset_eV": 0.73, "work_of_separation_J_per_m2": 0.8, "shortest_distance_across_A": 2.44, "interface_dipole_eV": 0.32, "alignment": "straddling (type I), with the lower conduction edge in InGaSb₂ and the higher valence edge in InGaSb₂"}, "standard_errors": {"work_of_separation_J_per_m2": 0.02, "interface_dipole_eV": 0.08, "shortest_distance_across_A": 0.08}, "definitions": {"valence_offset_eV": "The film's valence edge less the substrate's.", "conduction_offset_eV": "The film's conduction edge less the substrate's.", "work_of_separation_J_per_m2": "The energy to part the interface into two relaxed slabs, with the film still strained.", "shortest_distance_across_A": "The shortest distance between an atom of the substrate and one of the film.", "interface_dipole_eV": "How far joining raises the film's levels against the substrate's, from where a common vacuum level puts them.", "standard_errors": "Rough allowances for tied endings, a field in a slab, charge in r²SCAN's bands or a semimetal's gap on the k-mesh. They aren't statistical, and leave out the method's own error."}, "search": ["the learned potential PET-MAD, with D3's dispersion, relaxed 32 placings of 2 pairs of endings, and has a work of separation of 0.78 J/m² for this one", "InGaSb₂ ends, before relaxing and in one cell of its face, in GaSb, InSb at 2.2 Å", "ZnGeAs₂ ends, before relaxing and in one cell of its face, in ZnGeAs₂, ZnGeAs₂ at 2.0 Å", "InGaSb₂'s indices are on its ordered cell's axes, and its (100) is the (110) face of its parent zincblende"], "other_endings": ["in the same DFT with InGaSb₂ ending in InSb, GaSb at 2.2 Å, which ranks 0.04 J/m² behind: valence offset −0.17 eV, conduction offset +0.74 eV, dipole +0.47 eV and work of separation 0.77 J/m², with a bare ionisation energy of 4.44 eV for InGaSb₂ and Zn–Sb nearest across (its joined cell's furthest atom, of In, moved 0.77 Å)", "another pair of endings ties with the first, in this ranking or in the potential's alone, so its values could have come first"], "bonding": "shortest distance across 2.44 Å (As–Ga, the film's atom first); contacts within 1.17 times their covalent radii and 0.7 Å of both atoms' shortest: As–Ga 2.3 per nm² at 2.44–2.54 Å, Ge–Ga 1.2 per nm² at 2.52 Å, As–Sb 2.3 per nm² at 2.63–2.68 Å, Zn–Sb 1.2 per nm² at 2.63 Å", "structure": {"cell_A": [[4.445, 6.388, 0.0], [-8.889, 6.388, 0.0], [0.0, 0.0, 60.48]], "symbols": "In Sb Ga Sb In Sb Ga Sb In Sb Ga Sb In Sb Ga Sb In Sb Ga Sb In Sb Ga Sb In Sb Ga Sb In Sb Ga Sb In Sb Ga Sb In Sb Ga Sb In Sb Ga Sb In Sb Ga Sb In Sb Ga Sb In Sb Ga Sb In Sb Ga Sb As Zn Ge As As Zn Ge As As Zn Ge As As Zn Ge As As Zn Ge As As Zn Ge As As Zn Ge As As Zn Ge As As Zn Ge As As Zn Ge As As Zn Ge As As Zn Ge As As Zn Ge As As Zn Ge As As Zn Ge As As Zn Ge As As Zn Ge As As Zn Ge As As Zn Ge As As Zn Ge As As Zn Ge As As Zn Ge As As Zn Ge As As Zn Ge As", "substrate_atoms": 60, "positions_from_the_learned_potential_A": [[-4.45, 5.94, 8.45], [-2.23, 10.85, 7.7], [-2.22, 9.63, 10.08], [-4.44, 8.14, 10.14], [-4.44, 6.39, 12.36], [-2.22, 11.07, 12.36], [-2.22, 9.58, 14.58], [-4.44, 8.1, 14.58], [-4.44, 6.39, 16.8], [-2.22, 11.07, 16.8], [-2.22, 9.58, 19.02], [-4.44, 8.1, 19.02], [-4.44, 6.39, 21.25], [-2.22, 11.07, 21.25], [-2.22, 9.49, 23.4], [-4.47, 8.05, 23.52], [-4.55, 6.29, 25.76], [-2.23, 10.88, 25.65], [-2.47, 9.49, 27.92], [-4.79, 8.18, 27.87], [-4.45, 12.33, 8.45], [2.22, 4.46, 7.7], [2.23, 3.25, 10.08], [0.0, 1.75, 10.14], [0.0, 0.0, 12.36], [2.22, 4.68, 12.36], [2.22, 3.19, 14.58], [0.0, 1.71, 14.58], [0.0, 0.0, 16.8], [2.22, 4.68, 16.8], [2.22, 3.19, 19.02], [0.0, 1.71, 19.02], [0.0, 0.0, 21.25], [2.22, 4.68, 21.25], [-6.68, 9.55, 23.42], [-0.0, 1.7, 23.47], [-4.36, 12.69, 25.64], [2.21, 4.76, 25.54], [1.97, 3.38, 27.74], [0.1, 1.54, 27.85], [-0.01, 5.94, 8.45], [-2.23, 4.46, 7.7], [-2.22, 3.25, 10.08], [0.0, 8.14, 10.14], [-0.0, 6.39, 12.36], [-2.22, 4.68, 12.36], [-2.22, 3.19, 14.58], [-0.0, 8.1, 14.58], [-0.0, 6.39, 16.8], [-2.22, 4.68, 16.8], [-2.22, 3.19, 19.02], [-0.0, 8.1, 19.02], [-0.0, 6.39, 21.25], [-2.22, 4.68, 21.25], [-2.2, 3.24, 23.48], [0.05, 8.11, 23.49], [0.07, 6.53, 25.82], [-2.16, 4.85, 25.64], [-1.89, 3.29, 27.72], [0.17, 8.32, 28.05], [2.48, 4.14, 52.78], [-6.51, 8.29, 51.95], [-2.22, 5.01, 51.94], [-2.02, 7.33, 52.52], [-0.67, 4.1, 50.34], [1.65, 4.78, 50.52], [-0.68, 1.69, 50.38], [1.52, 7.2, 50.31], [-1.84, 7.25, 48.33], [-1.78, 4.85, 48.3], [-6.24, 8.01, 48.31], [2.63, 4.04, 48.35], [1.52, 7.23, 46.3], [-0.67, 1.63, 46.3], [1.55, 4.83, 46.3], [-0.7, 4.04, 46.29], [2.63, 4.04, 44.27], [-6.22, 8.02, 44.27], [-1.78, 4.83, 44.27], [-1.81, 7.23, 44.26], [-0.7, 4.04, 42.25], [1.56, 4.83, 42.24], [-0.67, 1.63, 42.24], [1.52, 7.23, 42.24], [-1.81, 7.23, 40.22], [-4.0, 11.22, 40.21], [-6.22, 8.02, 40.21], [2.63, 4.04, 40.21], [1.52, 7.23, 38.19], [-0.67, 1.63, 38.18], [1.55, 4.83, 38.18], [-0.7, 4.04, 38.18], [2.63, 4.04, 36.16], [-6.22, 8.02, 36.15], [-1.78, 4.83, 36.16], [-1.81, 7.23, 36.15], [-0.67, 4.05, 34.13], [1.6, 4.82, 34.09], [-0.63, 1.64, 34.13], [1.57, 7.22, 34.16], [-1.75, 7.22, 32.23], [-4.07, 11.14, 31.98], [-6.27, 8.09, 32.03], [2.5, 4.09, 31.93], [1.44, 7.12, 30.11], [-0.79, 1.8, 30.29], [1.28, 4.64, 29.82], [-1.1, 4.2, 29.97], [-4.19, 4.14, 52.78], [0.16, 8.29, 51.95], [-4.44, 11.4, 51.94], [0.21, 0.94, 52.52], [-2.9, 10.49, 50.34], [-5.02, 4.78, 50.52], [-2.9, 8.07, 50.38], [-5.14, 7.2, 50.31], [0.38, 0.86, 48.33], [-4.0, 11.24, 48.3], [0.43, 8.01, 48.31], [-4.04, 4.04, 48.35], [-5.15, 7.23, 46.3], [-2.89, 8.02, 46.3], [-5.11, 4.83, 46.3], [-2.92, 10.42, 46.29], [-4.04, 4.04, 44.27], [0.45, 8.02, 44.27], [-4.0, 11.21, 44.27], [0.41, 0.85, 44.26], [-2.93, 10.43, 42.25], [-5.11, 4.83, 42.24], [-2.89, 8.02, 42.24], [-5.15, 7.23, 42.24], [0.41, 0.85, 40.22], [-1.78, 4.83, 40.21], [0.44, 8.02, 40.21], [-4.03, 4.04, 40.21], [-5.15, 7.23, 38.19], [-2.89, 8.02, 38.18], [-5.11, 4.83, 38.18], [-2.92, 10.42, 38.18], [-4.04, 4.04, 36.16], [0.45, 8.02, 36.15], [-4.0, 11.21, 36.16], [0.41, 0.85, 36.15], [-2.98, 10.43, 34.1], [-5.17, 4.84, 34.16], [-2.92, 8.03, 34.17], [-5.2, 7.26, 34.09], [0.39, 0.79, 32.1], [-1.88, 4.79, 32.16], [0.47, 8.05, 32.19], [-4.12, 4.05, 32.15], [-4.72, 7.25, 30.33], [-2.81, 8.75, 30.76], [-4.69, 4.79, 29.84], [-2.72, 10.96, 29.86]], "relaxed_positions_A": [[-4.45, 5.94, 8.45], [-2.23, 10.85, 7.7], [-2.22, 9.63, 10.08], [-4.44, 8.14, 10.14], [-4.44, 6.39, 12.36], [-2.22, 11.07, 12.36], [-2.22, 9.58, 14.58], [-4.44, 8.1, 14.58], [-4.44, 6.39, 16.8], [-2.22, 11.07, 16.8], [-2.22, 9.58, 19.02], [-4.44, 8.1, 19.02], [-4.44, 6.39, 21.25], [-2.22, 11.07, 21.25], [-2.22, 9.49, 23.4], [-4.48, 8.03, 23.53], [-4.53, 6.26, 25.76], [-2.22, 10.86, 25.66], [-2.48, 9.47, 27.94], [-4.8, 8.15, 27.85], [-4.45, 12.33, 8.45], [2.22, 4.46, 7.7], [2.23, 3.25, 10.08], [0.0, 1.75, 10.14], [0.0, 0.0, 12.36], [2.22, 4.68, 12.36], [2.22, 3.19, 14.58], [0.0, 1.71, 14.58], [0.0, 0.0, 16.8], [2.22, 4.68, 16.8], [2.22, 3.19, 19.02], [0.0, 1.71, 19.02], [0.0, 0.0, 21.25], [2.22, 4.68, 21.25], [-6.68, 9.56, 23.43], [0.0, 1.7, 23.47], [-4.34, 12.68, 25.63], [2.21, 4.77, 25.54], [1.99, 3.4, 27.76], [0.14, 1.52, 27.87], [-0.01, 5.94, 8.45], [-2.23, 4.46, 7.7], [-2.22, 3.25, 10.08], [0.0, 8.14, 10.14], [0.0, 6.39, 12.36], [-2.22, 4.68, 12.36], [-2.22, 3.19, 14.58], [0.0, 8.1, 14.58], [0.0, 6.39, 16.8], [-2.22, 4.68, 16.8], [-2.22, 3.19, 19.02], [0.0, 8.1, 19.02], [0.0, 6.39, 21.25], [-2.22, 4.68, 21.25], [-2.19, 3.24, 23.48], [0.04, 8.11, 23.48], [0.08, 6.55, 25.82], [-2.14, 4.83, 25.63], [-1.86, 3.25, 27.72], [0.19, 8.34, 28.06], [2.47, 4.15, 52.79], [-6.52, 8.3, 51.96], [-2.24, 5.01, 51.95], [-2.03, 7.33, 52.53], [-0.69, 4.11, 50.35], [1.64, 4.79, 50.53], [-0.7, 1.69, 50.39], [1.51, 7.21, 50.32], [-1.85, 7.26, 48.34], [-1.79, 4.85, 48.31], [-6.25, 8.02, 48.32], [2.61, 4.04, 48.36], [1.51, 7.24, 46.31], [-0.68, 1.64, 46.31], [1.54, 4.83, 46.31], [-0.71, 4.04, 46.3], [2.62, 4.05, 44.28], [-6.23, 8.03, 44.28], [-1.79, 4.83, 44.28], [-1.82, 7.24, 44.27], [-0.72, 4.05, 42.26], [1.54, 4.83, 42.25], [-0.68, 1.64, 42.25], [1.51, 7.24, 42.25], [-1.83, 7.24, 40.23], [-4.01, 11.22, 40.22], [-6.24, 8.03, 40.22], [2.62, 4.05, 40.22], [1.51, 7.24, 38.2], [-0.68, 1.64, 38.19], [1.54, 4.83, 38.19], [-0.71, 4.04, 38.19], [2.62, 4.05, 36.17], [-6.23, 8.03, 36.16], [-1.79, 4.83, 36.17], [-1.82, 7.24, 36.16], [-0.68, 4.06, 34.14], [1.59, 4.82, 34.1], [-0.65, 1.64, 34.14], [1.55, 7.22, 34.16], [-1.77, 7.23, 32.22], [-4.06, 11.13, 31.98], [-6.28, 8.1, 32.03], [2.49, 4.11, 31.93], [1.44, 7.13, 30.1], [-0.8, 1.84, 30.31], [1.28, 4.65, 29.83], [-1.1, 4.23, 29.94], [-4.2, 4.15, 52.79], [0.14, 8.3, 51.96], [-4.46, 11.4, 51.95], [0.19, 0.94, 52.53], [-2.91, 10.5, 50.35], [-5.03, 4.79, 50.53], [-2.92, 8.08, 50.39], [-5.16, 7.21, 50.32], [0.37, 0.87, 48.34], [-4.02, 11.24, 48.31], [0.42, 8.02, 48.32], [-4.05, 4.04, 48.36], [-5.16, 7.24, 46.31], [-2.9, 8.03, 46.31], [-5.13, 4.83, 46.31], [-2.94, 10.43, 46.3], [-4.05, 4.05, 44.28], [0.43, 8.03, 44.28], [-4.01, 11.22, 44.28], [0.4, 0.85, 44.27], [-2.94, 10.44, 42.26], [-5.13, 4.83, 42.25], [-2.9, 8.03, 42.25], [-5.16, 7.24, 42.25], [0.4, 0.85, 40.23], [-1.79, 4.84, 40.22], [0.43, 8.03, 40.22], [-4.05, 4.05, 40.22], [-5.16, 7.24, 38.2], [-2.9, 8.03, 38.19], [-5.13, 4.83, 38.19], [-2.94, 10.43, 38.19], [-4.05, 4.05, 36.17], [0.43, 8.03, 36.16], [-4.01, 11.22, 36.17], [0.4, 0.85, 36.16], [-2.99, 10.44, 34.1], [-5.18, 4.85, 34.16], [-2.94, 8.04, 34.18], [-5.21, 7.27, 34.08], [0.37, 0.79, 32.1], [-1.88, 4.8, 32.17], [0.46, 8.07, 32.19], [-4.13, 4.06, 32.14], [-4.73, 7.25, 30.32], [-2.84, 8.78, 30.77], [-4.7, 4.78, 29.84], [-2.74, 10.99, 29.82]], "largest_force_eV_per_A": 0.032}, "notes_on_the_results": {"warnings": ["r²SCAN inverts InGaSb₂'s bands, at least with spin–orbit coupling, so its shifts are those of its p and s levels at Γ, which were told apart once beforehand. Its edges are less sure for that."]}, "run_times": ["structure search with the learned potential PET-MAD and D3 (156 atoms): 345 s on 16 vCPUs (AMD EPYC).", "r²SCAN+rVV10 potentials and edges of a bulk crystal in our DFT code, 2 runs (4 to 8 atoms): 4 to 7 s each on 16 vCPUs (AMD EPYC, Intel Xeon).", "HSE06 band edges of a bulk crystal in our DFT code, 2 runs (4 to 8 atoms): 6 to 28 s each on 16 vCPUs (AMD EPYC, Intel Xeon).", "r²SCAN+rVV10 relaxation of a slab in our DFT code, 5 runs (60 to 156 atoms): 45 to 328 s each on 16 vCPUs (AMD EPYC).", "r²SCAN+rVV10 single point of a slab in our DFT code, 5 runs (60 to 156 atoms): 32 to 298 s each on 16 vCPUs (AMD EPYC, Intel Xeon)."]}